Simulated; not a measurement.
{"formula": "CuScTe2", "space_group": "R3m", "property": "spontaneous polarisation and its reversal", "method": {"name": "r²SCAN+rVV10, with a search for a non-polar structure from which the Berry phase could be followed, at 0 K", "program": "The DFT code, with our own scripts for that search", "known_error": "The error of these figures isn't known, since our tests against measurement counted no such run."}, "notes": ["Of two far references that were found, DFT was given only the one that a learned potential, PET-OMat, chose after relaxing each itself. No value here is the potential's.", "References were sought only in the crystal's primitive cell. An antipolar order that needs a larger cell wasn't tried, and could lie far lower, even below the crystal.", "The search can miss a real ferroelectric, as in our tests it did NaNO₂, which reverses by turning its groups.", "The values leave out spin–orbit coupling.", "The remaining notes are on the crystal's structure and ground state.", "r²SCAN+rVV10 puts Cu's and Ag's filled d levels too high, so such a compound's gap is typically 0.6 to 1.1 eV too narrow, and can close.", "With spin–orbit coupling a gap in r²SCAN+rVV10 is usually too narrow, so it needn't be nearer the real one than the gap without."], "caution": "Some of these results are doubtful; see the notes after them.", "values": {"spontaneous_polarisation_μC_per_cm2": null, "switching_barrier_upper_bound_meV_per_atom": null, "polar_well_depth_upper_bound_meV_per_atom": null, "ideal_switching_field_upper_bound_MV_per_cm": null}, "structure": {"cell": {"a": 4.172, "c": 20.705}, "sites": [["Cu", "3a", 0, 0, 0], ["Sc", "3a", 0, 0, 0.135], ["Te", "3a", 0, 0, 0.3793], ["Te", "3a", 0, 0, 0.8772]], "relaxed_in": "r²SCAN+rVV10", "starting_structure": "a guess, made by putting other elements into another crystal's structure, and relaxing or resizing it with learned potentials"}, "ground_state": {"method": "r²SCAN+rVV10", "program": "dft", "energy_above_hull_meV_per_atom": 8, "magnetic_order": "none"}, "notes_on_the_results": {"notes": ["Those differ slightly, which adds to the error of any difference between the runs, and can by itself fail a check.", "This run failed a check, so its figures are only in these notes, as calculated, and aren't given as values. The non-polar structure that was found is so distant that, without a firm path to it, it says little of the polar well.", "No polarisation or barrier is given. The reference is a non-polar structure halfway to the reversed crystal, but it has no gap, or one under 0.15 eV, in r²SCAN+rVV10 (whose gaps are usually too narrow). Each atom is taken straight to a nearby place of its kind in the reversed copy, so routes on which a group turns far, and most on which layers slide, aren't tried.", "Relaxed with its symmetry held, the reference has space group P-3m1, and came out 62.3 meV per atom above the crystal.", "With its own axes and origin, it has a = 4.081 Å and c = 6.485 Å, with Cu at 1a (0, 0, 0), Sc at 1b (0, 0, 0.5) and Te at 2d (1/3, 2/3, 0.2343).", "The search found only far references, which take a large shear, or a shift of over 1.2 Å for some atom or 0.56 Å as a root mean square. A real crystal may well not switch by so long a route.", "The remaining notes are on the crystal's structure and ground state.", "Spin–orbit coupling takes the ground state's density of states at the Fermi level from 0.00 to 0.05 per eV per atom."]}, "run_times": {"this_property": ["The learned potential PET-OMat, screening of polarisation-switching paths (4 atoms, 2 paths): 11 s on 4 vCPUs (Intel Xeon).", "r²SCAN+rVV10 relaxation, 2 runs (4 atoms): 19 s (180 k-points, 4 steps) and 48 s (192 k-points, 10 steps) on 4 vCPUs.", "r²SCAN+rVV10 relaxation (4 atoms, 405 k-points, 5 steps): 8 s on 16 vCPUs (AMD EPYC).", "r²SCAN+rVV10 single point with band energies (4 atoms, 256 k-points, bands at 358 k-points): 7 s on 16 vCPUs (AMD EPYC).", "r²SCAN+rVV10 single point with band energies (4 atoms, 256 k-points, bands at 67 k-points): 20 s on 4 vCPUs (Intel Xeon).", "r²SCAN+rVV10 single point with Berry-phase polarisation, 3 runs (4 atoms, 10×10×10 k-mesh): 67 to 70 s each on 4 vCPUs (Intel Xeon), summing to 3.4 min.", "r²SCAN+rVV10 single point with Berry-phase polarisation, 6 runs (4 atoms, 10×10×10 k-mesh): 14 to 41 s each on 4 vCPUs (Intel Xeon), summing to 2.9 min.", "Together these used 36 vCPU-minutes."]}}